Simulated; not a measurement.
{"material": "P4₂/nmc HfO₂(001) on Fm-3m CaS(100)", "family": "junctions of semiconductors and insulators", "design": {"substrate": "CaS", "film": "HfO2 P4_2/nmc", "fit": 1}, "method": "One abrupt interface between two stoichiometric slabs in vacuum, at 0 K, with the film strained to the substrate. Indices are on the axes of each space group's standard setting. Each crystal was relaxed beforehand in r²SCAN+rVV10 in VASP. The learned potential PET-MAD ranked its faces and endings, and with D3 chose the arrangement, and but for magnetic metals and some other magnets set the film's thinning and inner displacements and each slab's far face, which DFT holds as they are. r²SCAN+rVV10 in our DFT code (PAW, 480 eV, dipole correction) relaxed up to 6 Å on each side of the interface, and the same atoms of each slab alone, for up to three pairs of endings. The values are those of the pair with the highest work of separation less the cost of its two cuts, which is the potential's less what the bare slabs gain in DFT. Band edges are those of the unstrained bulk crystals in HSE06, plus any spin–orbit shift from r²SCAN in VASP, lined up by the atoms' potentials in each slab's middle, and followed to the interface along any field there.", "check_against_measurements": {"summary": "The valence offsets were compared with published measurements on 103 pairs, whatever face was measured, and the conduction offsets on 40, many of them derived from measured gaps. They were 0.91 and 0.93 eV off (root mean square). Half of the valence offsets were within 0.38 eV, but 19 missed by over 1 eV, and the worst by 3.9 eV. Sorted afterwards, those with a face that is said to be made neutral by a partly filled plane, or with a warning of a field, did no better than predicting no change, and those with a gap of over 6 eV were about 1.2 eV off. The work and the dipole are unchecked. About a fifth of the library was added after this comparison: most of its magnets, ordered alloys and semimetals, every crystal of over 24 atoms, and those with Pr, Nd or a noble gas.", "properties": {"valence offset": {"bar": "missed, with a mean error in a change of 0.92 eV, against a bar of 0.35 and 1.76 for predicting no change", "least_change_taken_as_resolved": "0.95 eV"}, "conduction offset": {"bar": "missed, with a mean error in a change of 0.70 eV, against a bar of 0.35 and 1.42 for predicting no change", "least_change_taken_as_resolved": "0.95 eV"}}}, "known_limit": "Our DFT code often warns that a k-mesh, which is shifted off Γ, lacks the crystal's symmetry. For 107 bulk crystals with that warning, the HSE06 gaps were within 0.1 eV of VASP's. Its effect on the slabs is untested.", "warnings": ["Nothing tests how far the two crystals would react in time, or whether this interface could be grown. Other faces, endings or oxygen contents can give very different values."], "substrate": {"formula": "CaS", "space_group": "Fm-3m", "lattice_lengths_A": [5.684, 5.684, 5.684], "face": "(100)", "cells_in_the_ending": 1, "outer_planes_before_relaxing": "CaS, CaS at 2.8 Å", "on_the_relaxed_bare_face": "each element's outermost atom lies at a depth of 0.0 Å for S and 0.1 Å for Ca", "hse06_gap_eV": 3.4, "r2scan_rvv10_gap_without_spin_orbit_coupling_eV": 2.75, "spin_orbit_coupling_included": false, "bare_ionisation_energy_eV": 5.45, "bare_electron_affinity_eV": 2.06}, "film": {"formula": "HfO2", "space_group": "P4_2/nmc", "lattice_lengths_A": [3.564, 3.564, 5.152], "face": "(001)", "cells_in_the_ending": 1, "outer_planes_before_relaxing": "O, Hf at 1.0 Å, O at 2.1 Å, O at 2.6 Å", "on_the_relaxed_bare_face": "each element's outermost atom lies at a depth of 0.0 Å for O and 0.9 Å for Hf", "note": "The lattice lengths are the unstrained crystal's, and the bare levels the strained film's.", "hse06_gap_eV": 6.3, "r2scan_rvv10_gap_without_spin_orbit_coupling_eV": 5.16, "spin_orbit_coupling_included": true, "bare_ionisation_energy_eV": 9.04, "bare_electron_affinity_eV": 2.74}, "fit": "5 cells of HfO₂(001) on 4 of CaS(100), with [2-10] along [011], in 64.6 Å² and 161 atoms; the film is strained by +0.9% and +0.9% in the plane and −0.2% along its normal", "values": {"valence_offset_eV": -2.99, "conduction_offset_eV": -0.08, "work_of_separation_J_per_m2": 0.58, "shortest_distance_across_A": 2.52, "interface_dipole_eV": 0.6, "alignment": "between types I and II, as the two conduction edges are nearly level"}, "standard_errors": {}, "definitions": {"valence_offset_eV": "The film's valence edge less the substrate's.", "conduction_offset_eV": "The film's conduction edge less the substrate's.", "work_of_separation_J_per_m2": "The energy to part the interface into two relaxed slabs, with the film still strained.", "shortest_distance_across_A": "The shortest distance between an atom of the substrate and one of the film.", "interface_dipole_eV": "How far joining raises the film's levels against the substrate's, from where a common vacuum level puts them."}, "search": ["the learned potential PET-MAD, with D3's dispersion, relaxed 32 placings, and has a work of separation of 0.64 J/m² for this one", "CaS ends, before relaxing and in one cell of its face, in CaS, CaS at 2.8 Å", "HfO₂ ends, before relaxing and in one cell of its face, in O, Hf at 1.0 Å, O at 2.1 Å, O at 2.6 Å"], "other_endings": [], "bonding": "shortest distance across 2.52 Å (O–Ca, the film's atom first); contacts within 1.17 times their covalent radii and 0.7 Å of both atoms' shortest: O–Ca 6.2 per nm² at 2.52–2.58 Å, Hf–S 1.5 per nm² at 2.62 Å", "structure": {"cell_A": [[8.039, 0.0, 0.0], [0.0, 8.039, 0.0], [0.0, 0.0, 50.4]], "symbols": "Ca S Ca S Ca S Ca S Ca S Ca S Ca S Ca S Ca S Ca S Ca S Ca S Ca S Ca S Ca S Ca S Ca S Ca S Ca S Ca S Ca S Ca S Ca S Ca S Ca S Ca S Ca S Ca S O Hf O O Hf O O Hf O O Hf O O Hf O O Hf O O Hf O O Hf O O Hf O O Hf O O Hf O O Hf O O Hf O O Hf O O Hf O O Hf O O Hf O O Hf O O Hf O O Hf O O Hf O O Hf O O Hf O O Hf O O Hf O O Hf O O Hf O O Hf O O Hf O O Hf O O Hf O O Hf O O Hf O O Hf O O Hf O", "substrate_atoms": 56, "positions_from_the_learned_potential_A": [[0.0, 8.04, 6.79], [2.01, 2.01, 6.71], [2.01, 2.01, 9.55], [0.0, 8.04, 9.58], [0.0, 0.0, 12.4], [2.01, 2.01, 12.4], [2.01, 2.01, 15.24], [0.0, 0.0, 15.24], [0.0, 0.0, 18.09], [2.01, 2.01, 18.09], [2.01, 2.01, 20.93], [8.03, 8.01, 20.91], [8.0, 8.03, 23.8], [2.02, 2.03, 23.65], [0.0, 4.02, 6.79], [2.01, 6.03, 6.71], [2.01, 6.03, 9.55], [0.0, 4.02, 9.58], [0.0, 4.02, 12.4], [2.01, 6.03, 12.4], [2.01, 6.03, 15.24], [0.0, 4.02, 15.24], [0.0, 4.02, 18.09], [2.01, 6.03, 18.09], [2.01, 6.03, 20.98], [8.04, 4.05, 20.91], [0.14, 3.96, 23.81], [2.01, 6.03, 23.8], [4.02, 8.04, 6.79], [6.03, 2.01, 6.71], [6.03, 2.01, 9.55], [4.02, 8.04, 9.58], [4.02, 0.0, 12.4], [6.03, 2.01, 12.4], [6.03, 2.01, 15.24], [4.02, 0.0, 15.24], [4.02, 0.0, 18.09], [6.03, 2.01, 18.09], [6.03, 2.01, 20.9], [4.02, 8.02, 20.91], [3.87, 0.07, 23.8], [6.05, 2.0, 23.55], [4.02, 4.02, 6.79], [6.03, 6.03, 6.71], [6.03, 6.03, 9.55], [4.02, 4.02, 9.58], [4.02, 4.02, 12.4], [6.03, 6.03, 12.4], [6.03, 6.03, 15.24], [4.02, 4.02, 15.24], [4.02, 4.02, 18.09], [6.03, 6.03, 18.09], [6.03, 6.03, 20.95], [4.03, 4.05, 20.92], [4.07, 4.03, 23.83], [6.02, 6.04, 24.01], [6.6, 4.35, 43.69], [7.4, 2.74, 42.76], [0.97, 3.54, 41.85], [6.6, 4.35, 41.1], [0.16, 5.16, 40.14], [0.99, 3.56, 39.15], [6.62, 4.37, 38.54], [7.41, 2.76, 37.53], [0.99, 3.56, 36.51], [6.61, 4.37, 35.99], [0.18, 5.17, 34.96], [0.99, 3.56, 33.94], [6.61, 4.37, 33.42], [7.41, 2.76, 32.39], [1.07, 3.4, 31.39], [6.66, 4.31, 30.71], [0.14, 5.3, 29.74], [1.02, 3.69, 28.83], [6.75, 4.7, 27.91], [7.51, 2.91, 27.29], [0.91, 3.75, 26.18], [0.17, 1.13, 43.69], [0.97, 7.56, 42.76], [2.58, 0.33, 41.85], [0.17, 1.13, 41.1], [1.77, 1.95, 40.14], [2.6, 0.35, 39.15], [0.19, 1.16, 38.54], [0.98, 7.58, 37.53], [2.59, 0.35, 36.51], [0.18, 1.15, 35.99], [1.79, 1.96, 34.96], [2.59, 0.35, 33.94], [0.18, 1.15, 33.42], [0.98, 7.58, 32.39], [2.66, 0.2, 31.39], [0.27, 1.06, 30.76], [1.8, 2.0, 29.77], [2.84, 0.38, 28.82], [0.55, 1.36, 28.03], [1.29, 7.74, 27.19], [3.02, 0.34, 26.17], [3.38, 2.74, 43.69], [4.19, 1.13, 42.76], [5.8, 1.93, 41.85], [3.38, 2.74, 41.1], [4.98, 3.55, 40.14], [5.81, 1.96, 39.15], [3.4, 2.76, 38.54], [4.2, 1.15, 37.53], [5.81, 1.95, 36.51], [3.4, 2.76, 35.99], [5.0, 3.56, 34.96], [5.81, 1.96, 33.94], [3.4, 2.76, 33.42], [4.2, 1.15, 32.39], [5.88, 1.82, 31.4], [3.47, 2.64, 30.8], [4.95, 3.59, 29.83], [5.97, 2.03, 28.88], [3.41, 2.77, 28.13], [4.42, 1.2, 27.31], [5.91, 2.15, 26.38], [4.99, 7.56, 43.69], [5.79, 5.96, 42.76], [7.4, 6.76, 41.85], [4.99, 7.56, 41.1], [6.59, 0.34, 40.14], [7.42, 6.78, 39.15], [5.01, 7.59, 38.54], [5.81, 5.98, 37.53], [7.42, 6.78, 36.51], [5.01, 7.58, 35.99], [6.61, 0.35, 34.96], [7.42, 6.78, 33.94], [5.01, 7.58, 33.42], [5.81, 5.98, 32.39], [7.44, 6.72, 31.36], [5.07, 7.44, 30.7], [6.65, 0.32, 29.82], [7.81, 7.04, 28.83], [5.34, 7.53, 27.88], [6.0, 6.09, 26.66], [7.74, 7.2, 26.13], [1.77, 5.96, 43.69], [2.58, 4.35, 42.76], [4.19, 5.15, 41.85], [1.78, 5.96, 41.1], [3.38, 6.77, 40.14], [4.2, 5.17, 39.15], [1.8, 5.98, 38.54], [2.59, 4.37, 37.53], [4.2, 5.17, 36.51], [1.79, 5.97, 35.99], [3.4, 6.78, 34.96], [4.2, 5.17, 33.94], [1.79, 5.98, 33.42], [2.59, 4.37, 32.39], [4.25, 5.07, 31.38], [1.81, 5.86, 30.79], [3.37, 6.72, 29.82], [4.13, 5.11, 28.84], [1.96, 6.06, 28.06], [2.65, 4.4, 27.2], [4.25, 4.97, 26.17]], "relaxed_positions_A": [[0.0, 8.04, 6.79], [2.01, 2.01, 6.71], [2.01, 2.01, 9.55], [0.0, 8.04, 9.58], [0.0, 0.0, 12.4], [2.01, 2.01, 12.4], [2.01, 2.01, 15.24], [0.0, 0.0, 15.24], [0.0, 0.0, 18.09], [2.01, 2.01, 18.09], [2.01, 2.01, 20.92], [8.04, 8.01, 20.93], [8.0, 8.03, 23.76], [2.02, 2.01, 23.7], [0.0, 4.02, 6.79], [2.01, 6.03, 6.71], [2.01, 6.03, 9.55], [0.0, 4.02, 9.58], [0.0, 4.02, 12.4], [2.01, 6.03, 12.4], [2.01, 6.03, 15.24], [0.0, 4.02, 15.24], [0.0, 4.02, 18.09], [2.01, 6.03, 18.09], [2.01, 6.03, 20.95], [8.04, 4.04, 20.94], [0.14, 3.96, 23.78], [2.01, 6.03, 23.83], [4.02, 8.04, 6.79], [6.03, 2.01, 6.71], [6.03, 2.01, 9.55], [4.02, 8.04, 9.58], [4.02, 0.0, 12.4], [6.03, 2.01, 12.4], [6.03, 2.01, 15.24], [4.02, 0.0, 15.24], [4.02, 0.0, 18.09], [6.03, 2.01, 18.09], [6.03, 2.01, 20.89], [4.02, 8.01, 20.93], [3.88, 0.06, 23.78], [6.05, 1.99, 23.57], [4.02, 4.02, 6.79], [6.03, 6.03, 6.71], [6.03, 6.03, 9.55], [4.02, 4.02, 9.58], [4.02, 4.02, 12.4], [6.03, 6.03, 12.4], [6.03, 6.03, 15.24], [4.02, 4.02, 15.24], [4.02, 4.02, 18.09], [6.03, 6.03, 18.09], [6.03, 6.03, 20.9], [4.03, 4.04, 20.94], [4.08, 4.02, 23.79], [6.03, 6.02, 24.03], [6.6, 4.28, 43.67], [7.4, 2.67, 42.74], [0.97, 3.47, 41.82], [6.6, 4.28, 41.07], [0.16, 5.09, 40.11], [0.99, 3.49, 39.12], [6.62, 4.3, 38.51], [7.41, 2.69, 37.51], [0.99, 3.49, 36.48], [6.61, 4.3, 35.96], [0.18, 5.1, 34.94], [0.99, 3.49, 33.91], [6.61, 4.3, 33.39], [7.41, 2.69, 32.37], [1.02, 3.43, 31.38], [6.62, 4.36, 30.71], [0.12, 5.29, 29.71], [1.01, 3.68, 28.83], [6.78, 4.73, 27.91], [7.52, 2.92, 27.28], [0.91, 3.77, 26.18], [0.17, 1.06, 43.67], [0.97, 7.49, 42.74], [2.58, 0.26, 41.82], [0.17, 1.06, 41.07], [1.77, 1.88, 40.11], [2.59, 0.28, 39.12], [0.19, 1.09, 38.51], [0.98, 7.51, 37.51], [2.59, 0.28, 36.48], [0.18, 1.08, 35.96], [1.79, 1.89, 34.94], [2.59, 0.28, 33.91], [0.18, 1.08, 33.39], [0.98, 7.51, 32.37], [2.61, 0.23, 31.37], [0.21, 1.11, 30.75], [1.78, 1.98, 29.74], [2.82, 0.37, 28.82], [0.57, 1.37, 27.99], [1.32, 7.73, 27.15], [3.07, 0.3, 26.18], [3.38, 2.67, 43.67], [4.19, 1.06, 42.74], [5.8, 1.86, 41.82], [3.38, 2.67, 41.07], [4.98, 3.48, 40.11], [5.81, 1.89, 39.12], [3.4, 2.7, 38.51], [4.2, 1.08, 37.51], [5.81, 1.88, 36.48], [3.4, 2.69, 35.96], [5.0, 3.49, 34.94], [5.81, 1.89, 33.91], [3.4, 2.69, 33.39], [4.2, 1.08, 32.37], [5.82, 1.86, 31.39], [3.42, 2.67, 30.8], [4.93, 3.57, 29.81], [5.97, 2.03, 28.88], [3.41, 2.76, 28.13], [4.44, 1.21, 27.3], [5.91, 2.18, 26.39], [4.99, 7.49, 43.67], [5.79, 5.89, 42.74], [7.4, 6.69, 41.82], [4.99, 7.49, 41.07], [6.59, 0.27, 40.11], [7.42, 6.71, 39.12], [5.01, 7.52, 38.51], [5.81, 5.91, 37.51], [7.42, 6.71, 36.48], [5.0, 7.51, 35.96], [6.61, 0.28, 34.94], [7.42, 6.71, 33.91], [5.01, 7.52, 33.39], [5.81, 5.91, 32.37], [7.4, 6.73, 31.35], [5.02, 7.48, 30.71], [6.63, 0.3, 29.79], [7.85, 7.06, 28.85], [5.37, 7.54, 27.91], [6.01, 6.1, 26.64], [7.74, 7.2, 26.15], [1.77, 5.89, 43.67], [2.58, 4.28, 42.74], [4.19, 5.08, 41.82], [1.78, 5.89, 41.07], [3.38, 6.7, 40.11], [4.2, 5.1, 39.12], [1.8, 5.91, 38.51], [2.59, 4.3, 37.51], [4.2, 5.1, 36.48], [1.79, 5.9, 35.96], [3.4, 6.71, 34.94], [4.2, 5.1, 33.91], [1.79, 5.91, 33.39], [2.59, 4.3, 32.37], [4.21, 5.08, 31.37], [1.78, 5.88, 30.79], [3.35, 6.7, 29.79], [4.13, 5.1, 28.83], [1.96, 6.05, 28.05], [2.65, 4.4, 27.17], [4.26, 4.96, 26.19]], "largest_force_eV_per_A": 0.068}, "run_times": ["structure search with the learned potential PET-MAD and D3 (161 atoms): 396 s on 16 vCPUs (AMD EPYC).", "r²SCAN+rVV10 potentials and edges of a bulk crystal in our DFT code, 2 runs (2 to 6 atoms): 4 s each on 16 vCPUs (AMD EPYC).", "HSE06 band edges of a bulk crystal in our DFT code, 2 runs (2 to 6 atoms): 7 to 10 s each on 16 vCPUs (AMD EPYC, Intel Xeon).", "r²SCAN+rVV10 relaxation of a slab in our DFT code, 3 runs (56 to 161 atoms): 31 to 511 s each on 16 vCPUs (AMD EPYC).", "r²SCAN+rVV10 single point of a slab in our DFT code, 3 runs (56 to 161 atoms): 37 to 322 s each on 16 vCPUs (AMD EPYC)."]}